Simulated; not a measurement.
{"series": "The (10-10) films of Ru (hcp) with both faces ending in Ru that, as cut, lies 0.78 Å above the next layer, with N on the upper face", "what_changes": "the thickness", "about": "These values are gathered from the members' own records, and the series may have further members that aren't given here. A pair of members is compared in the methods that have both. The methods disagree on it if two put it in opposite orders, each by more than any stated margin, and it's otherwise too close to tell if one is within that margin. Signs are counted likewise. A percentage is null where the mean size is within the margin. Agreement between methods doesn't show that they're right.", "quantities": [{"quantity": "the ballistic conductance per area along [1-210], in 1/(fΩ m²)", "methods_and_checks": ["Plane-wave DFT in VASP, for perfect, free-standing cuts through the crystal, relaxed in r²SCAN, and scaled to each other method's lattice. The cover has one atom in each repeat of the bare film, or 8.7 per nm². It's perfectly ordered, so it changes the bands but scatters nothing. Its atoms lie 2.7 Å apart, in rows that are 4.3 Å apart and run at 0° to [1-210] and 90° to [0001]. Sizes are nominal. The ballistic conductance counts the open channels at 300 K, and isn't a resistivity. It hasn't been checked against measurements."], "members": [{"member": "0.70 nm, of Ru6N", "note": "It has moments in r²SCAN, unlike the bulk in these runs. r²SCAN tends to overestimate a metal's moments, so they may be too large or spurious. The methods differ by over half on the largest moment, which is part of their spread.", "r²SCAN": 1.26, "PBEsol": 1.22, "RPBE": 1.2}, {"member": "1.17 nm, of Ru10N", "note": "It has moments in r²SCAN, unlike the bulk in these runs. r²SCAN tends to overestimate a metal's moments, so they may be too large or spurious. The methods differ by over half on the largest moment, which is part of their spread.", "r²SCAN": 1.17, "PBEsol": 1.21, "RPBE": 1.17}], "agreement": {"margin": 0.04, "all methods": {"on_each_member's_sign": {"agree": 2, "disagree": 0}, "on_each_pair's_order": {"agree": 0, "disagree": 0, "too_close_to_tell": 1}}, "PBEsol against r²SCAN": {"on_each_member's_sign": {"agree": 2, "disagree": 0}, "on_each_pair's_order": {"agree": 0, "disagree": 0, "too_close_to_tell": 1}, "mean_difference": 0.0, "mean_absolute_difference_as_percent_of_the_mean_size": 3.3, "mean_absolute_difference_in_changes_between_members_as_percent_of_their_mean_size": 88.9}, "RPBE against r²SCAN": {"on_each_member's_sign": {"agree": 2, "disagree": 0}, "on_each_pair's_order": {"agree": 0, "disagree": 0, "too_close_to_tell": 1}, "mean_difference": -0.03, "mean_absolute_difference_as_percent_of_the_mean_size": 2.5, "mean_absolute_difference_in_changes_between_members_as_percent_of_their_mean_size": 66.7}}}, {"quantity": "the ballistic conductance per area along [0001], in 1/(fΩ m²)", "methods_and_checks": ["Plane-wave DFT in VASP, for perfect, free-standing cuts through the crystal, relaxed in r²SCAN, and scaled to each other method's lattice. The cover has one atom in each repeat of the bare film, or 8.7 per nm². It's perfectly ordered, so it changes the bands but scatters nothing. Its atoms lie 2.7 Å apart, in rows that are 4.3 Å apart and run at 0° to [1-210] and 90° to [0001]. Sizes are nominal. The ballistic conductance counts the open channels at 300 K, and isn't a resistivity. It hasn't been checked against measurements."], "members": [{"member": "0.70 nm, of Ru6N", "note": "It has moments in r²SCAN, unlike the bulk in these runs. r²SCAN tends to overestimate a metal's moments, so they may be too large or spurious. The methods differ by over half on the largest moment, which is part of their spread.", "r²SCAN": 0.713, "PBEsol": 0.72, "RPBE": 0.709}, {"member": "1.17 nm, of Ru10N", "note": "It has moments in r²SCAN, unlike the bulk in these runs. r²SCAN tends to overestimate a metal's moments, so they may be too large or spurious. The methods differ by over half on the largest moment, which is part of their spread.", "r²SCAN": 0.867, "PBEsol": 0.902, "RPBE": 0.872}], "agreement": {"margin": 0.05, "all methods": {"on_each_member's_sign": {"agree": 2, "disagree": 0}, "on_each_pair's_order": {"agree": 1, "disagree": 0}}, "PBEsol against r²SCAN": {"on_each_member's_sign": {"agree": 2, "disagree": 0}, "on_each_pair's_order": {"agree": 1, "disagree": 0}, "mean_difference": 0.021, "mean_absolute_difference_as_percent_of_the_mean_size": 2.7, "mean_absolute_difference_in_changes_between_members_as_percent_of_their_mean_size": 18.2}, "RPBE against r²SCAN": {"on_each_member's_sign": {"agree": 2, "disagree": 0}, "on_each_pair's_order": {"agree": 1, "disagree": 0}, "mean_difference": 0.0005, "mean_absolute_difference_as_percent_of_the_mean_size": 0.6, "mean_absolute_difference_in_changes_between_members_as_percent_of_their_mean_size": 5.8}}}, {"quantity": "the adsorption energy over half a molecule, in eV", "methods_and_checks": ["Plane-wave DFT in VASP, for perfect, free-standing cuts through the crystal, relaxed in r²SCAN, and scaled to each other method's lattice. The cover has one atom in each repeat of the bare film, or 8.7 per nm². It's perfectly ordered, so it changes the bands but scatters nothing. Its atoms lie 2.7 Å apart, in rows that are 4.3 Å apart and run at 0° to [1-210] and 90° to [0001]. Sizes are nominal. The ballistic conductance counts the open channels at 300 K, and isn't a resistivity. It hasn't been checked against measurements."], "members": [{"member": "0.70 nm, of Ru6N", "note": "It has moments in r²SCAN, unlike the bulk in these runs. r²SCAN tends to overestimate a metal's moments, so they may be too large or spurious. The methods differ by over half on the largest moment, which is part of their spread.", "r²SCAN": -0.42, "PBEsol": -0.62, "RPBE": -0.08}, {"member": "1.17 nm, of Ru10N", "note": "It has moments in r²SCAN, unlike the bulk in these runs. r²SCAN tends to overestimate a metal's moments, so they may be too large or spurious. The methods differ by over half on the largest moment, which is part of their spread.", "r²SCAN": -0.42, "PBEsol": -0.64, "RPBE": -0.09}], "agreement": {"margin": 0.03, "all methods": {"on_each_member's_sign": {"agree": 2, "disagree": 0}, "on_each_pair's_order": {"agree": 0, "disagree": 0, "too_close_to_tell": 1}}, "PBEsol against r²SCAN": {"on_each_member's_sign": {"agree": 2, "disagree": 0}, "on_each_pair's_order": {"agree": 0, "disagree": 0, "too_close_to_tell": 1}, "mean_difference": -0.21, "mean_absolute_difference_as_percent_of_the_mean_size": 50.0, "mean_absolute_difference_in_changes_between_members_as_percent_of_their_mean_size": null}, "RPBE against r²SCAN": {"on_each_member's_sign": {"agree": 2, "disagree": 0}, "on_each_pair's_order": {"agree": 0, "disagree": 0, "too_close_to_tell": 1}, "mean_difference": 0.335, "mean_absolute_difference_as_percent_of_the_mean_size": 79.8, "mean_absolute_difference_in_changes_between_members_as_percent_of_their_mean_size": null}}}]}